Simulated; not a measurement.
{"formula": "Sc5Au2Sb", "space_group": "I4/mcm", "property": "Bader charges", "method": {"name": "r²SCAN, with Bader's analysis of the density", "program": "our DFT code", "known_error": "In our tests on over 100 crystals, our DFT code's and VASP's mean charges of an element differed by 0.01 e in the median, and by about 0.3 e at most, in perchlorates, where our DFT code's match a calculation with all the electrons."}, "notes": ["Sites are numbered by element in the order of the structure's list, and are given only where an element's atoms differ by 0.05 e or more.", "A Bader charge is not an oxidation state: in a salt it's usually smaller, and in an alloy it also counts how the atoms share the space.", "Our own script averages the atoms' charges, and gives any maximum of the density on a bond between two like atoms of a non-metal or metalloid to those atoms.", "Electrons between the atoms, as in an electride, count as an atom's unless the density has a maximum there.", "The values leave out spin–orbit coupling."], "values": {"mean_charges_e": {"Sc": 1.43, "Au": -2.38, "Sb": -2.15}, "charges_of_unlike_sites_e": {"Sc1": 1.57, "Sc2": 1.4}, "mean_basin_volumes_Å3": {"Sc": 13.3, "Au": 32.7, "Sb": 40.3}, "electrons_outside_the_atoms_per_formula_unit": 0.26}, "structure": {"cell": {"a": 7.605, "c": 12.089}, "sites": [["Sc", "4c", 0, 0, 0], ["Sc", "16l", 0.1557, 0.6557, 0.1425], ["Au", "8h", 0.3623, 0.8623, 0], ["Sb", "4a", 0, 0, 0.25]], "relaxed_in": "r²SCAN", "starting_structure": "a guess, made by putting other elements into a known structure and scaling its cell"}, "ground_state": {"method": "r²SCAN", "program": "our DFT code", "energy_above_hull_meV_per_atom": 30, "magnetic_order": "none"}, "notes_on_the_results": {"notes": ["The density has maxima away from the nuclei, whose 0.26 electrons per formula unit belong to no atom."]}, "run_times": {"this_property": ["Our DFT code, r²SCAN single point with Bader charges (16 atoms, 245 k-points): 67 s on 4 vCPUs (Intel Xeon)."]}}